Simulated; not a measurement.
{"film": "amorphous In–Sn–Zn oxide (In:Sn:Zn = 1:1:1)", "defect": "an oxygen vacancy", "series": "Oxygen vacancies in amorphous In–Sn–Zn oxide (In:Sn:Zn = 1:1:1), from site to site", "method": "Plane-wave PAW DFT in our DFT code, at the one k-point (¼, ¼, ¼) and at the film's own fixed lattice. r²SCAN found the structures, with the middle of a smooth cutoff at 330 eV in the searches and then at 540 eV. HSE06, DD-PBE0 and HISS are single points at those structures, at 510 eV. DD-PBE0 has 1/ε∞ = 0.256 of exact exchange, by the film's calculated ε∞, and HISS is a double range-separated hybrid. An even number of electrons was relaxed without spin, and then tested for a lower magnetic state in r²SCAN, but in the hybrids only at saddles with a narrow gap. \"HSE06, relaxed\" is no single point, but has each structure converged again in HSE06. At each charge DFT relaxed starting structures about the site, and for a full shell that stayed there a learned potential proposed more. The lowest form at the site was taken, which needn't be the lowest in the cell. Where hops were searched, it then settled, step by step, into any lower minimum that it reaches with its electrons kept, either over less than 0.2 eV or, if that minimum is no hop away, by a way no higher than its lowest hop. Values are for the settled form unless they say otherwise. A vacancy lies at that O site of the perfect film which is left over when all O are matched to those by the least movement, so it can move while trapped electrons stay on some of the same metals. An ionised one often settles at another site, and its main level then includes that move. Annealing, which wasn't done, would let an ionised one find lower sites and the glass close up further about it, and so raise its levels. Where no other start held two electrons, some moved metals or an O by 1 to 3 Å to make room for them, and how fast such a form arises is unknown. A hop moves an O or H by over 1.5 Å to another site, or changes what an H is bonded to. It keeps any trapped electrons at every minimum and saddle on its way, and in r²SCAN has a barrier back of at least 0.15 eV. Its barrier is r²SCAN's highest saddle over the start, with no zero-point energy or correction for images. Where it has several, those within 0.1 eV of that one were tested too, and some lower ones, as where its prefactor is large. Its rate adds the waiting time over any of them that lengthens the wait by a quarter or more in some method. An untested one may still be the slowest. A rate is along that one way, and counts no time in any minimum but the start. A hop's end may fall further. A single hop may be undone, so these aren't the activation energies of diffusion. Climbing-image nudged elastic bands (NEBs) ran towards the likeliest neighbouring minima. A saddle was sought at each hump, and any that converged was relaxed down both sides, until saddles, or NEBs with no hump, joined the two ends, or a few rounds had run. The lowest hops found are given, with each sort of end in turn. Rates are from harmonic transition-state theory with quantum modes and no thermal expansion, times Skodje and Truhlar's tunnelling factor for a parabolic barrier. A prefactor is one saddle's rate divided by exp(−barrier/kT), so it includes the zero-point energy, which the barrier leaves out. Every method's rate has r²SCAN's prefactor, in which any other mode within 15 cm⁻¹ of zero counts as 15. The modes are the whole cell's, at the lower cutoff. Structures and charges are r²SCAN's. A metal counts as bonded to O and to H within 2.65 and 2.45 Å for In, 2.6 and 2.35 Å for Sn and 2.5 and 2.25 Å for Zn. A bond to O is broken or made if it passes that by 0.15 Å on both sides. Coordinates are in Å from the O, the vacant site, the H or the middle of two H.", "film's_making": "The film is modelled by 6 cubic and periodic cells of 150 atoms, with no surface and no hydrogen of their own. They're fully oxidised (In at +3, Sn at +4, Zn at +2), so no cation dopes them, and they have no carriers. A learned potential cooled each from a melt, at 30 K/ps from 1,900 to 700 K, at no pressure. Its cations began mixed at random, and cells so small can't show whether they would separate. 1 more of this film's cells was dropped for beginning to crystallise. r²SCAN relaxed the cells to zero pressure, though a cube keeps a shear stress, mostly of 1 to 2 GPa, and aged them: it put a vacancy (neutral, and +2) or a proton at each O, or a hydride beside each metal atom, relaxed, undid that and relaxed again, and kept forms that were over 0.04 eV lower with no O–O or metal–metal bond. A wider search can still find lower ones. A sputtered or ALD film isn't made so, and its structure may differ.", "known_errors": "A random sample of defects was repeated, across some tens of amorphous oxides of In or Sn with various other cations. At the same structures, 55 r²SCAN barriers differed in VASP by 0.04 eV (root mean square; 5% of their mean). Against the RPA at the same structures, 227 barriers differed by 14% of their mean in r²SCAN, 8% in HSE06, 7% in DD-PBE0 and 18% in HISS (root mean squares). On average r²SCAN's were 7% lower, and HISS's 7% higher. The following tests are of the same methods in amorphous In–Ga–Zn oxides, and not in this film. At 34 sites r²SCAN's search was repeated with twice the effort and another seed. Of their 50 lowest barriers, 37 stayed within 0.05 eV. The rest moved by a median of 24%, and three several-fold, mostly as the defect began in another form. At the full cutoff and with opposite finite differences, 12 hops' r²SCAN prefactors moved by 0.08 of a decade (root mean square; 20%), but the harmonic approximation itself wasn't tested. Converged again in cells eight times as large, in r²SCAN at the lower cutoff, 61 barriers moved by 0.10 eV (root mean square; 12% of their mean), and most where the defect rearranges the film widely. Nine more had saddles whose filled level lay over r²SCAN's conduction edge or within 0.3 eV of it, and at least four of those ionised. Even with their electrons kept at the defect, the nine fell by 25% on average (17% in HSE06 at those structures), and two by over 75%. ", "lab_check": "Nothing that this method gives for defects in this film has been checked against measurements. Against six measured amorphous oxides with Sn or Mg, HSE06's gaps were on average 31% too narrow, and HISS's and DD-PBE0's 12 and 15% off (root mean squares). What follows is of the same method in oxides of In, Ga and Zn alone. We found no measured barrier or rate that is known to be this defect's, so these values are unchecked. Models of films' anneals and transistors' drift that were built on like calculations have missed their tests against measurements.", "cell": {"atoms": "In20 Sn20 Zn20 O90", "side_Å": 12.36, "film's_density_g/cm³": 6.49}, "site": "cell 3, site 128 (In3Zn), an O that was chosen at random, apart from its cell's others", "charges": [{"charge": "+2", "start": {"vacant_O_site_in_the_perfect_film": {"its_metals_(and_how_many_O_each_has)": "Zn at 2.04 Å (5 O), In at 2.07 Å (6 O), In at 2.08 Å (6 O), In at 2.13 Å (5 O)", "Bader_charge_e": -1.27, "electron's_potential_energy_over_the_mean_at_O_eV": -0.05}}, "search": "11 relaxations at neighbouring places, 21 NEBs and 14 saddles", "hops": [{"hop": "the vacancy moves", "saddles_on_the_way": 1, "film's_change": {"furthest_move": "O by 1.86 Å", "move_over_0.5_Å": "2 O, 1 In and 1 Zn", "bonds_broken": "1 In–O, 1 Sn–O and 1 Zn–O", "bonds_made": "2 In–O and 1 Zn–O"}, "saddle": {"its_unstable_mode_moves_most": "O", "moving_O's_metals": "Zn at 1.95 Å (4 O), In at 2.12 Å (5 O), In at 2.30 Å (6 O)", "atoms_within_3.5_Å_of_the_moving_O_xyz": "O 0.00 0.00 0.00; Zn 0.04 0.10 1.95; In 1.69 -0.69 -1.09; In -1.72 -1.00 -1.15; O -2.58 0.85 -0.36; O 0.01 -0.97 -2.56; Sn -1.23 2.45 -0.31; O 0.92 -1.53 2.43; In 0.06 -2.85 1.12; O -1.83 0.26 2.52; Zn 0.35 1.03 -3.09; O -0.88 2.22 -2.26; O 1.61 -2.90 -0.47; O 2.27 0.92 -2.32; O -1.14 -3.25 -0.61", "imaginary_wavenumber_cm⁻¹": 101}, "end": {"metals_about_the_emptied_site": "InSnZn2"}, "end_over_the_start_eV": {"r²SCAN": 0.17, "HSE06": 0.23, "DD-PBE0": 0.23, "HISS": 0.25, "HSE06, relaxed": 0.23}, "barrier_eV": {"r²SCAN": 0.43, "HSE06": 0.52, "DD-PBE0": 0.52, "HISS": 0.63, "HSE06, relaxed": 0.51}, "barrier's_range_across_methods": {"eV": 0.19, "percent_of_their_mean": 37}, "zero-point_change_eV": -0.03, "rates": {"100 °C": {"prefactor_THz": 9.9, "log10_of_the_rate_per_second": {"r²SCAN": 7.2, "HSE06": 6.0, "DD-PBE0": 5.9, "HISS": 4.6, "HSE06, relaxed": 6.1}, "range_in_decades": 2.6}, "250 °C": {"prefactor_THz": 9.1, "log10_of_the_rate_per_second": {"r²SCAN": 8.8, "HSE06": 8.0, "DD-PBE0": 7.9, "HISS": 6.9, "HSE06, relaxed": 8.1}, "range_in_decades": 1.9}, "400 °C": {"prefactor_THz": 8.8, "log10_of_the_rate_per_second": {"r²SCAN": 9.7, "HSE06": 9.1, "DD-PBE0": 9.0, "HISS": 8.3, "HSE06, relaxed": 9.1}, "range_in_decades": 1.5}}}, {"hop": "the vacancy moves", "saddles_on_the_way": 3, "film's_change": {"furthest_move": "O by 2.62 Å", "move_over_0.5_Å": "7 O, 5 Zn and 2 In", "bonds_broken": "5 In–O and 8 Zn–O", "bonds_made": "6 In–O, 1 Sn–O and 7 Zn–O"}, "saddle": {"its_unstable_mode_moves_most": "O", "moving_O's_metals": "Zn at 1.87 Å (4 O), In at 2.05 Å (5 O), In at 2.06 Å (6 O)", "atoms_within_3.5_Å_of_the_moving_O_xyz": "O 0.00 0.00 0.00; Zn -0.98 1.59 -0.08; In 2.03 -0.28 -0.02; In -0.89 -1.43 -1.18; O 0.47 -2.73 -0.25; Zn -0.37 -0.80 2.76; O -0.85 0.10 -2.83; In 0.77 1.37 -2.57; O -0.41 2.74 -1.58; O 2.34 -0.96 1.94; O -0.46 2.89 1.31; O 2.58 0.66 -1.85; O 1.16 -1.63 -2.56; O -2.78 1.62 0.54; O 2.75 1.65 0.66; O 0.65 0.65 3.19; O -2.47 -2.28 0.06; Zn 1.41 3.01 0.62", "imaginary_wavenumber_cm⁻¹": 49}, "end": {"metals_about_the_emptied_site": "In2Zn2"}, "end_over_the_start_eV": {"r²SCAN": 0.11, "HSE06": 0.17, "DD-PBE0": 0.17, "HISS": 0.23, "HSE06, relaxed": 0.16}, "barrier_eV": {"r²SCAN": 0.92, "HSE06": 1.01, "DD-PBE0": 1.0, "HISS": 1.02}, "barrier's_range_across_methods": {"eV": 0.1, "percent_of_their_mean": 10}, "zero-point_change_eV": 0.01, "rates": {"100 °C": {"prefactor_THz": 13.0, "log10_of_the_rate_per_second": {"r²SCAN": 0.7, "HSE06": -0.5, "DD-PBE0": -0.4, "HISS": -0.7}, "range_in_decades": 1.3}, "250 °C": {"prefactor_THz": 14.0, "log10_of_the_rate_per_second": {"r²SCAN": 4.3, "HSE06": 3.5, "DD-PBE0": 3.5, "HISS": 3.3}, "range_in_decades": 0.9}, "400 °C": {"prefactor_THz": 14.0, "log10_of_the_rate_per_second": {"r²SCAN": 6.3, "HSE06": 5.6, "DD-PBE0": 5.7, "HISS": 5.5}, "range_in_decades": 0.7}}, "notes": ["At the saddle, a run in relaxed HSE06 failed."]}, {"hop": "the vacancy moves", "saddles_on_the_way": 1, "film's_change": {"furthest_move": "O by 2.96 Å", "move_over_0.5_Å": "9 O, 4 Zn and 1 In", "bonds_broken": "5 In–O, 1 Sn–O and 7 Zn–O", "bonds_made": "4 In–O, 1 Sn–O and 6 Zn–O"}, "saddle": {"its_unstable_mode_moves_most": "O", "moving_O's_metals": "In at 2.05 Å (4 O), In at 2.06 Å (6 O), Zn at 2.14 Å (5 O)", "atoms_within_3.5_Å_of_the_moving_O_xyz": "O 0.00 0.00 0.00; In -0.48 0.65 -1.88; In 1.17 -1.58 0.61; Zn 1.08 1.25 1.36; O -1.27 2.25 -0.74; O -0.58 1.51 2.31; O 1.77 2.28 -0.17; O -0.50 -2.28 1.72; O 0.06 -2.70 -1.07; O 2.12 -0.25 2.01; In -2.24 1.51 1.18; O 2.77 -1.43 -0.90; In 2.87 0.81 -1.29; O 1.35 0.51 -2.92; O -2.19 -0.31 -2.49; Sn -1.45 -3.14 0.19", "imaginary_wavenumber_cm⁻¹": 66}, "end": {"metals_about_the_emptied_site": "In2SnZn"}, "end_over_the_start_eV": {"r²SCAN": 0.27, "HSE06": 0.3, "DD-PBE0": 0.31, "HISS": 0.43, "HSE06, relaxed": 0.3}, "barrier_eV": {"r²SCAN": 1.06, "HSE06": 1.1, "DD-PBE0": 1.1, "HISS": 1.19, "HSE06, relaxed": 1.08}, "barrier's_range_across_methods": {"eV": 0.13, "percent_of_their_mean": 12}, "zero-point_change_eV": -0.01, "rates": {"100 °C": {"prefactor_THz": 38.0, "log10_of_the_rate_per_second": {"r²SCAN": -0.7, "HSE06": -1.2, "DD-PBE0": -1.3, "HISS": -2.5, "HSE06, relaxed": -1.1}, "range_in_decades": 1.8}, "250 °C": {"prefactor_THz": 39.0, "log10_of_the_rate_per_second": {"r²SCAN": 3.4, "HSE06": 3.0, "DD-PBE0": 3.0, "HISS": 2.1, "HSE06, relaxed": 3.1}, "range_in_decades": 1.3}, "400 °C": {"prefactor_THz": 39.0, "log10_of_the_rate_per_second": {"r²SCAN": 5.7, "HSE06": 5.4, "DD-PBE0": 5.3, "HISS": 4.7, "HSE06, relaxed": 5.5}, "range_in_decades": 1.0}}}]}], "note_on_the_runs": "A run of rough relaxations has up to four, with the time of all and the steps of the longest.", "run_times": ["rough r²SCAN relaxations of a search, in our DFT code, 3 runs (149 atoms): 335 to 460 s each on 4 vCPUs (AMD EPYC).", "rough r²SCAN bands, with their saddles and descents, in our DFT code, 21 runs (149 atoms): 136 to 3,270 s each on 4 vCPUs (AMD EPYC, Intel Xeon).", "r²SCAN saddle search and single point, in our DFT code, 3 runs (149 atoms): 385 to 580 s each on 8 vCPUs (Intel Xeon).", "single points in HSE06, DD-PBE0, HISS, with the search for lower states, in our DFT code, 6 runs (149 atoms): 538 to 1,002 s each on 16 vCPUs (AMD EPYC, Intel Xeon).", "HSE06 saddle search and single point, in our DFT code, 2 runs (149 atoms): 480 to 858 s each on 16 vCPUs (AMD EPYC).", "r²SCAN relaxation and single point, in our DFT code, 3 runs (149 atoms): 145 to 408 s each on 8 vCPUs (AMD EPYC, Intel Xeon).", "HSE06 relaxation and single point, in our DFT code, 3 runs (149 atoms): 330 to 468 s each on 16 vCPUs (AMD EPYC, Intel Xeon).", "the whole cell's rough r²SCAN force constants, by finite differences, in our DFT code, 3 runs (149 atoms): 2,567 to 8,468 s each on 16 vCPUs (AMD EPYC, Intel Xeon).", "the whole cell's rough r²SCAN force constants, by finite differences, in our DFT code (149 atoms): 139 s on one H100."]}